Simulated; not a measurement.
{"series": "Reactions with (CH3)2NNH2 in the gas: protolysis, by its H–CH3N(CH3)NH, at a precursor's CH2CHCH2", "what_changes": "the precursor, which may be a fragment of one or the product of its earlier exchanges, and may never have been made", "about": "These values are gathered from the members' own records, and the series may have further members that aren't given here. A pair of members is compared in the methods that have both. The methods disagree on it if two put it in opposite orders, each by more than any stated margin, and it's otherwise too close to tell if one is within that margin. Signs are counted likewise. A percentage is null where the mean size is within the margin. Agreement between methods doesn't show that they're right.", "quantities": [{"quantity": "the reaction's enthalpy at 298 K, in kJ/mol", "methods_and_checks": ["Single points in def2-TZVPD in PySCF, on ωB97X-D3(BJ) structures (or in a few cases ωB97X-V's) that the learned potential OrbMol-v2 proposed, with harmonic thermal terms. Each is one reaction of free molecules in the gas, which was listed by rule, and the pair may react faster in another way. Against measurements on small molecules, ωB97M-V missed three of our five marks. Its reaction enthalpies are off by 7 kJ/mol on average (8%) in 27 cases with no transition metal, which passed, and by 20 (24%) in 14 with one, which missed. Its 16 rates of abstraction are off threefold on average, which passed. Its 12 other rates are off twentyfold, and their changes between like cases by 106%, which missed. The worst are its only two of transition metals: Ti(NMe2)4 with NH3 is ten million times too slow, for no known reason, and Fe(CO)4 with H2, which changes spin, 20,000 times too fast. Its 20 activation energies are off by 7 kJ/mol (42%), which missed. In that order CCSD(T), which lacks that Ti case, is off by 6%, 16%, elevenfold, eightfold and 21%. Four more cases have no calculated rate. Nearly all the rates are of silanes and germanes, and none is of Mo, W, Ru, Rh or Ir, nor of an exchange between centres, a silylation, an addition to an oxo or a transfer of O."], "members": [{"member": "Co(CH2CHCH2)(CO)3 + (CH3)2NNH2 → Co(CH3N(CH3)NH)(CO)3 + CH3CHCH2", "ωB97M-V": 23.9, "PW6B95-D3(BJ)": 19.9, "PBE0-D3(BJ)": 24.0, "r²SCAN-D4": 15.1}, {"member": "Mo(CH2CHCH2)Cp(CO)2 + (CH3)2NNH2 → Mo(CH3N(CH3)NH)Cp(CO)2 + CH3CHCH2 (Cp is cyclopentadienyl, C5H5)", "ωB97M-V": 2.7, "PW6B95-D3(BJ)": 0.7, "PBE0-D3(BJ)": 8.1, "r²SCAN-D4": -6.9}, {"member": "Ni(CH2CHCH2)Cp + (CH3)2NNH2 → Ni(CH3N(CH3)NH)Cp + CH3CHCH2 (Cp is cyclopentadienyl, C5H5)", "ωB97M-V": 11.0, "PW6B95-D3(BJ)": 11.2, "PBE0-D3(BJ)": 17.6, "r²SCAN-D4": 24.7}, {"member": "Rh(CH2CHCH2)3 + (CH3)2NNH2 → Rh(CH3N(CH3)NH)(CH2CHCH2)2 + CH3CHCH2", "ωB97M-V": 19.1, "PW6B95-D3(BJ)": 15.8, "PBE0-D3(BJ)": 19.2, "r²SCAN-D4": 6.0}], "agreement": {"margin": 4.0, "all methods": {"on_each_member's_sign": {"agree": 3, "disagree": 1}, "on_each_pair's_order": {"agree": 4, "disagree": 2}}, "PW6B95-D3(BJ) against ωB97M-V": {"on_each_member's_sign": {"agree": 3, "disagree": 0, "too_close_to_tell": 1}, "on_each_pair's_order": {"agree": 6, "disagree": 0}, "mean_difference": -2.28, "mean_absolute_difference_as_percent_of_the_mean_size": 16.8, "mean_absolute_difference_in_changes_between_members_as_percent_of_their_mean_size": 19.4}, "PBE0-D3(BJ) against ωB97M-V": {"on_each_member's_sign": {"agree": 3, "disagree": 0, "too_close_to_tell": 1}, "on_each_pair's_order": {"agree": 5, "disagree": 0, "too_close_to_tell": 1}, "mean_difference": 3.05, "mean_absolute_difference_as_percent_of_the_mean_size": 21.5, "mean_absolute_difference_in_changes_between_members_as_percent_of_their_mean_size": 34.6}, "r²SCAN-D4 against ωB97M-V": {"on_each_member's_sign": {"agree": 3, "disagree": 0, "too_close_to_tell": 1}, "on_each_pair's_order": {"agree": 4, "disagree": 2}, "mean_difference": -4.45, "mean_absolute_difference_as_percent_of_the_mean_size": 79.7, "mean_absolute_difference_in_changes_between_members_as_percent_of_their_mean_size": 113.2}}}, {"quantity": "the enthalpy of the fastest path's highest saddle over the free reactants at 298 K, in kJ/mol", "methods_and_checks": ["Single points in def2-TZVPD in PySCF, on ωB97X-D3(BJ) structures (or in a few cases ωB97X-V's) that the learned potential OrbMol-v2 proposed, with harmonic thermal terms. Each is one reaction of free molecules in the gas, which was listed by rule, and the pair may react faster in another way. Against measurements on small molecules, ωB97M-V missed three of our five marks. Its reaction enthalpies are off by 7 kJ/mol on average (8%) in 27 cases with no transition metal, which passed, and by 20 (24%) in 14 with one, which missed. Its 16 rates of abstraction are off threefold on average, which passed. Its 12 other rates are off twentyfold, and their changes between like cases by 106%, which missed. The worst are its only two of transition metals: Ti(NMe2)4 with NH3 is ten million times too slow, for no known reason, and Fe(CO)4 with H2, which changes spin, 20,000 times too fast. Its 20 activation energies are off by 7 kJ/mol (42%), which missed. In that order CCSD(T), which lacks that Ti case, is off by 6%, 16%, elevenfold, eightfold and 21%. Four more cases have no calculated rate. Nearly all the rates are of silanes and germanes, and none is of Mo, W, Ru, Rh or Ir, nor of an exchange between centres, a silylation, an addition to an oxo or a transfer of O."], "members": [{"member": "Co(CH2CHCH2)(CO)3 + (CH3)2NNH2 → Co(CH3N(CH3)NH)(CO)3 + CH3CHCH2", "ωB97M-V": 96.8, "PW6B95-D3(BJ)": 94.3, "PBE0-D3(BJ)": 80.4, "r²SCAN-D4": 74.3}, {"member": "Mo(CH2CHCH2)Cp(CO)2 + (CH3)2NNH2 → Mo(CH3N(CH3)NH)Cp(CO)2 + CH3CHCH2 (Cp is cyclopentadienyl, C5H5)", "ωB97M-V": 118.9, "PW6B95-D3(BJ)": 117.5, "PBE0-D3(BJ)": 106.8, "r²SCAN-D4": 90.1}, {"member": "Ni(CH2CHCH2)Cp + (CH3)2NNH2 → Ni(CH3N(CH3)NH)Cp + CH3CHCH2 (Cp is cyclopentadienyl, C5H5)", "ωB97M-V": 74.6, "PW6B95-D3(BJ)": 75.9, "PBE0-D3(BJ)": 61.1, "r²SCAN-D4": 52.1}, {"member": "Rh(CH2CHCH2)3 + (CH3)2NNH2 → Rh(CH3N(CH3)NH)(CH2CHCH2)2 + CH3CHCH2", "ωB97M-V": 72.6, "PW6B95-D3(BJ)": 71.6, "PBE0-D3(BJ)": 58.9, "r²SCAN-D4": 46.1}], "agreement": {"margin": 4.0, "all methods": {"on_each_member's_sign": {"agree": 4, "disagree": 0}, "on_each_pair's_order": {"agree": 5, "disagree": 0, "too_close_to_tell": 1}}, "PW6B95-D3(BJ) against ωB97M-V": {"on_each_member's_sign": {"agree": 4, "disagree": 0}, "on_each_pair's_order": {"agree": 5, "disagree": 0, "too_close_to_tell": 1}, "mean_difference": -0.9, "mean_absolute_difference_as_percent_of_the_mean_size": 1.7, "mean_absolute_difference_in_changes_between_members_as_percent_of_their_mean_size": 7.3}, "PBE0-D3(BJ) against ωB97M-V": {"on_each_member's_sign": {"agree": 4, "disagree": 0}, "on_each_pair's_order": {"agree": 5, "disagree": 0, "too_close_to_tell": 1}, "mean_difference": -13.9, "mean_absolute_difference_as_percent_of_the_mean_size": 15.3, "mean_absolute_difference_in_changes_between_members_as_percent_of_their_mean_size": 8.1}, "r²SCAN-D4 against ωB97M-V": {"on_each_member's_sign": {"agree": 4, "disagree": 0}, "on_each_pair's_order": {"agree": 5, "disagree": 0, "too_close_to_tell": 1}, "mean_difference": -25.1, "mean_absolute_difference_as_percent_of_the_mean_size": 27.6, "mean_absolute_difference_in_changes_between_members_as_percent_of_their_mean_size": 14.2}}}]}